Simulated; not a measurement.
{"formula": "Ba2CaWN4", "space_group": "Pbca", "property": "band gap", "method": {"name": "HSE06, without phonons or spin–orbit coupling, but for the values that name the coupling", "program": "dft", "known_error": "In our tests on 150 semiconductors to which it gave 1 to 4 eV, HSE06 missed the measured gap by 0.3 eV on average, and was up to about 1 eV too narrow in ionic ones."}, "notes": ["HSE06's band edges were sought on its k-mesh, at points where the ground state's bands lie at or near their edges, and where its own levels pointed to a narrower gap. So a place that symmetry doesn't fix is usually taken from those bands, and is only rough.", "The change that spin–orbit coupling makes to the gap is from HSE06 made self-consistent with it.", "Coordinates of k are in the reciprocal axes of the conventional cell."], "structure": {"cell": {"a": 9.973, "b": 11.991, "c": 10.382}, "sites": [["Ba", "8c", 0.1188, 0.1439, 0.037], ["Ba", "8c", 0.1951, 0.617, 0.7383], ["Ca", "8c", 0.0351, 0.6041, 0.1163], ["W", "8c", 0.2177, 0.6223, 0.4062], ["N", "8c", 0.0879, 0.5316, 0.3278], ["N", "8c", 0.1317, 0.7267, 0.5127], ["N", "8c", 0.1688, 0.1963, 0.2916], ["N", "8c", 0.1716, 0.0319, 0.5076]], "relaxed_in": "r²SCAN", "starting_structure": "a guess, made by putting other elements into another crystal's structure, and relaxing or resizing it with learned potentials"}, "values": {"band_gap_eV": 3.46, "gap_type": "indirect, but nearly direct", "valence_top_at": "near k = (0, 0, 0.25)", "conduction_bottom_at": "Γ", "least_direct_gap_eV": 3.49, "least_direct_gap_at": "Γ", "band_gap_with_spin_orbit_eV": 3.46, "least_direct_gap_with_spin_orbit_eV": 3.48}, "ground_state": {"method": "r²SCAN", "program": "dft", "energy_above_hull_meV_per_atom": 0, "band_gap_eV": 2.79, "band_gap_with_spin_orbit_eV": 2.79, "magnetic_order": "none"}, "notes_on_the_results": {"notes": ["At their nearest, the two edges' k-points lie 0.15 Å⁻¹ apart."]}, "run_times": {"this_property": ["HSE06 single point with band energies, 2 runs (64 atoms, 4 k-points): 33 s (bands at 1 k-point) and 79 s (bands at 5 k-points) on 32 vCPUs (Intel Xeon).", "HSE06+SOC single point with band energies (64 atoms, 4 k-points, bands at 1 k-point): 6.0 min on 32 vCPUs (Intel Xeon).", "Together these used 4.2 vCPU-hours."]}}